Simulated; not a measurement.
{"material": "P6₄22 TaSi₂(10-10) on P-4m2 InGaP₂(100) [zincblende (110)]", "family": "metals on semiconductors and insulators", "design": {"substrate": "InGaP2", "film": "TaSi2", "fit": 1}, "method": "One abrupt interface between two stoichiometric slabs in vacuum, at 0 K, with the film strained to the substrate. Indices are on the axes of each space group's standard setting. Each crystal was relaxed beforehand in r²SCAN+rVV10 in VASP. The learned potential PET-MAD ranked its faces and endings, and with D3 chose the arrangement, and but for magnetic metals and some other magnets set the film's thinning and inner displacements and each slab's far face, which DFT holds as they are. r²SCAN+rVV10 in our DFT code (PAW, 480 eV, dipole correction) relaxed up to 6 Å on each side of the interface, and the same atoms of each slab alone, for up to three pairs of endings. The values are those of the pair with the highest work of separation less the cost of its two cuts, which is the potential's less what the bare slabs gain in DFT. Band edges are those of the unstrained bulk crystals in HSE06, plus any spin–orbit shift from r²SCAN in VASP, lined up by the atoms' potentials in each slab's middle, and followed to the interface along any field there.", "check_against_measurements": {"summary": "The barriers were compared with published measurements on 249 pairs, whatever face was measured and with a pair's two barriers related by its measured gap, and were 0.45 eV off for electrons and 0.53 for holes (root mean square), with the largest misses on wide gaps. Their differences between two substrates under one metal beat predicting none, though for electrons only narrowly without the gaps of over 5 eV, but those between two metals on one substrate didn't: they were 0.44 eV off against 0.38, though 70% of those measured at 0.2 eV or more had the right sign. The works were compared with those of 62 pairs, mostly from liquid drops on ceramics or glass and then raised by 28% (the median by which the solid metals' calculated surface energies exceed their liquids' measured surface tensions), and were 0.76 J/m² too high on average, most of all on nitrides, SiC and diamond, and their differences were worse than predicting none (1.04 against 0.54 J/m²). The dipole is unchecked. Where two metals' barriers were calculated to differ by 0.65 eV or more, the measured difference was typically a third of that, so a ranking of metals is the calculation's, and may not hold in real contacts. The 25 electron barriers that were calculated at 0.6 eV or less, with 1.5 eV or more for holes, were 0.5 eV too low on average. About a fifth of the library was added after this comparison: most of its magnets, ordered alloys and semimetals, every crystal of over 24 atoms, and those with Pr, Nd or a noble gas. Eleven electron barriers with those metals, seven of them Cr's, were then 0.77 eV off, or 0.43 without Cr on BN, which was 2.2 eV too low. Three more were stopped unfinished.", "properties": {"electron barrier": {"bar": "missed, with an error in a change of substrate of 0.63 eV, against a bar of 0.40 and 1.31 for predicting no change", "least_change_taken_as_resolved": "0.65 eV"}, "hole barrier": {"bar": "missed, with an error in a change of substrate of 0.80 eV, against a bar of 0.40 and 1.71 for predicting no change", "least_change_taken_as_resolved": "0.8 eV"}}, "failed": {"a barrier's change between two metals on one substrate": "an error of 0.44 eV, against a bar of 0.40 and 0.38 for predicting no change", "work of separation": "an error in a change of 1.04 J/m², against a bar of 0.45 and 0.54 for predicting no change"}}, "known_limit": "Against measurements of liquid metals on crystals with a gap, this method's works of separation did worse than predicting no change. They are those of ideal, clean faces, and can be many times the measured ones, above all on diamond, SiC and nitrides.", "warnings": ["Under this face, InGaP₂'s ordered cell has planes with unlike shares of In and Ga, where a random alloy's are alike. So its bare levels and the values belong to this ordering and ending, and needn't be the alloy's.", "InGaP₂ is a small ordered cell, which stands for a crystal whose mixed atoms are usually disordered. Its gap and band edges may differ from a random one's by a few tenths of an eV.", "Nothing tests how far the two crystals would react in time, or whether this interface could be grown. Other faces, endings or oxygen contents can give very different values."], "caution": "Some of these results are doubtful; see the notes after them.", "substrate": {"formula": "InGaP2", "space_group": "P-4m2", "lattice_lengths_A": [3.985, 3.985, 5.709], "face": "(100)", "cells_in_the_ending": 1, "outer_planes_before_relaxing": "InP, GaP at 2.0 Å", "on_the_relaxed_bare_face": "each element's outermost atom lies at a depth of 0.0 Å for P, 0.6 Å for In and 2.1 Å for Ga", "hse06_gap_eV": 1.78, "r2scan_rvv10_gap_without_spin_orbit_coupling_eV": 1.39, "spin_orbit_coupling_included": true, "bare_ionisation_energy_eV": 5.42, "bare_electron_affinity_eV": 3.64}, "film": {"formula": "TaSi2", "space_group": "P6_422", "lattice_lengths_A": [4.767, 4.767, 6.553], "face": "(10-10)", "cells_in_the_ending": 1, "outer_planes_before_relaxing": "Ta, Si₂ at 0.7 Å, Si at 1.3 Å, Ta₂ at 2.1 Å", "on_the_relaxed_bare_face": "each element's outermost atom lies at a depth of 0.0 Å for Ta and 0.4 Å for Si", "note": "The lattice lengths are the unstrained crystal's, and the bare levels the strained film's.", "bare_work_function_eV": 3.8}, "fit": "3 cells of TaSi₂(10-10) on 4 of InGaP₂(100), with [1-21-3] along [010], in 91.0 Å² and 177 atoms; the film is strained by −0.1% and −2.8% in the plane and +0.6% along its normal", "values": {"electron_barrier_eV": 0.98, "hole_barrier_eV": 0.8, "work_of_separation_J_per_m2": 1.88, "shortest_distance_across_A": 2.39, "interface_dipole_eV": -0.82}, "standard_errors": {"work_of_separation_J_per_m2": 0.03, "electron_barrier_eV": 0.07, "hole_barrier_eV": 0.07, "interface_dipole_eV": 0.1, "shortest_distance_across_A": 0.05}, "definitions": {"electron_barrier_eV": "The substrate's conduction edge less the Fermi level.", "hole_barrier_eV": "The Fermi level less the substrate's valence edge.", "work_of_separation_J_per_m2": "The energy to part the interface into two relaxed slabs, with the film still strained.", "shortest_distance_across_A": "The shortest distance between an atom of the substrate and one of the film.", "interface_dipole_eV": "How far joining raises the film's levels against the substrate's, from where a common vacuum level puts them.", "standard_errors": "Rough allowances for tied endings, a field in a slab, charge in r²SCAN's bands or a semimetal's gap on the k-mesh. They aren't statistical, and leave out the method's own error."}, "search": ["the learned potential PET-MAD, with D3's dispersion, relaxed 32 placings of 4 pairs of endings, and has a work of separation of 1.86 J/m² for this one", "InGaP₂ ends, before relaxing and in one cell of its face, in InP, GaP at 2.0 Å", "TaSi₂ ends, before relaxing and in one cell of its face, in Ta, Si₂ at 0.7 Å, Si at 1.3 Å, Ta₂ at 2.1 Å", "InGaP₂'s indices are on its ordered cell's axes, and its (100) is the (110) face of its parent zincblende", "TaSi₂ is chiral, and the search may have laid it in either hand"], "other_endings": ["in the same DFT with InGaP₂ ending in GaP, InP at 2.0 Å, which ranks 0.06 J/m² behind: electron barrier 0.84 eV, hole barrier 0.94 eV, dipole −1.03 eV and work of separation 1.82 J/m², with a bare ionisation energy of 5.76 eV for InGaP₂ and Si–P nearest across (its joined cell's furthest atom, of P, moved 1.14 Å)", "in the same DFT with TaSi₂ ending in Si₂, Si at 0.7 Å, Ta₂ at 1.4 Å, Si at 2.2 Å, which ranks 0.40 J/m² behind: electron barrier 1.12 eV, hole barrier 0.66 eV, dipole −0.19 eV and work of separation 1.50 J/m², with a bare work function of 4.57 eV for TaSi₂ and Si–P nearest across (its joined cell's furthest atom, of In, moved 0.58 Å)", "another pair of endings ties with the first, in this ranking or in the potential's alone, so its values could have come first"], "bonding": "shortest distance across 2.39 Å (Si–P, the film's atom first); contacts within 1.17 times their covalent radii and 0.7 Å of both atoms' shortest: Si–P 3.3 per nm² at 2.39–2.42 Å, Ta–P 5.5 per nm² at 2.48–2.82 Å, Si–In 4.4 per nm² at 2.61–2.92 Å, Ta–In 7.7 per nm² at 2.84–3.46 Å", "structure": {"cell_A": [[7.969, 0.0, 0.0], [0.0, 11.418, 0.0], [0.0, 0.0, 50.4]], "symbols": "Ga P In P Ga P In P Ga P In P Ga P In P Ga P In P Ga P In P Ga P In P Ga P In P Ga P In P Ga P In P Ga P In P Ga P In P Ga P In P Ga P In P Ga P In P Ga P In P Ga P In P Ga P In P Ga P In P Ga P In P Ga P In P Ga P In P Ga P In P Ga P In P Si Si Si Ta Ta Si Si Si Ta Si Si Si Ta Ta Si Si Si Ta Si Si Si Ta Ta Si Si Si Ta Si Si Si Ta Ta Si Si Si Ta Si Si Si Ta Ta Si Si Si Ta Si Si Si Ta Ta Si Si Si Ta Si Si Si Ta Ta Si Si Si Ta Si Si Si Ta Ta Si Si Si Ta Si Si Si Ta Ta Si Si Si Ta", "substrate_atoms": 96, "positions_from_the_learned_potential_A": [[1.99, 2.5, 8.24], [7.96, 1.45, 7.55], [0.0, 0.02, 9.68], [1.99, 4.18, 9.86], [1.99, 2.84, 11.83], [0.0, 1.52, 11.77], [0.0, 0.0, 13.79], [1.99, 4.16, 13.79], [1.99, 2.85, 15.78], [0.0, 1.55, 15.78], [0.0, 0.0, 17.78], [1.99, 4.16, 17.78], [1.99, 2.85, 19.77], [0.0, 1.55, 19.77], [0.0, 0.0, 21.76], [1.99, 4.16, 21.76], [1.99, 2.85, 23.75], [0.0, 1.55, 23.75], [7.93, 11.41, 25.73], [2.01, 4.15, 25.73], [2.04, 2.83, 27.69], [7.88, 1.74, 27.61], [7.87, 0.29, 29.54], [2.16, 3.94, 29.79], [1.99, 8.21, 8.24], [7.96, 7.16, 7.55], [0.0, 5.73, 9.68], [1.99, 9.89, 9.86], [1.99, 8.55, 11.83], [0.0, 7.23, 11.77], [0.0, 5.71, 13.79], [1.99, 9.87, 13.79], [1.99, 8.56, 15.78], [0.0, 7.26, 15.78], [0.0, 5.71, 17.78], [1.99, 9.87, 17.78], [1.99, 8.56, 19.77], [0.0, 7.26, 19.77], [0.0, 5.71, 21.76], [1.99, 9.87, 21.76], [1.99, 8.56, 23.75], [0.0, 7.26, 23.75], [0.0, 5.67, 25.73], [1.99, 9.93, 25.65], [1.95, 8.59, 27.56], [0.1, 7.15, 27.75], [0.26, 5.84, 29.99], [1.93, 9.99, 29.42], [5.97, 2.5, 8.24], [3.98, 1.45, 7.55], [3.99, 0.02, 9.68], [5.98, 4.18, 9.86], [5.98, 2.84, 11.83], [3.99, 1.52, 11.77], [3.98, 0.0, 13.79], [5.98, 4.16, 13.79], [5.98, 2.85, 15.78], [3.98, 1.55, 15.78], [3.98, 0.0, 17.78], [5.98, 4.16, 17.78], [5.98, 2.85, 19.77], [3.98, 1.55, 19.77], [3.98, 0.0, 21.76], [5.98, 4.16, 21.76], [5.98, 2.85, 23.75], [3.98, 1.55, 23.75], [4.03, 11.4, 25.72], [5.94, 4.19, 25.77], [5.87, 3.01, 27.85], [4.03, 1.5, 27.75], [4.18, 11.18, 29.6], [5.54, 3.65, 30.21], [5.97, 8.21, 8.24], [3.98, 7.16, 7.55], [3.99, 5.73, 9.68], [5.98, 9.89, 9.86], [5.98, 8.55, 11.83], [3.99, 7.23, 11.77], [3.98, 5.71, 13.79], [5.98, 9.87, 13.79], [5.98, 8.56, 15.78], [3.98, 7.26, 15.78], [3.98, 5.71, 17.78], [5.98, 9.87, 17.78], [5.98, 8.56, 19.77], [3.98, 7.26, 19.77], [3.98, 5.71, 21.76], [5.98, 9.87, 21.76], [5.98, 8.56, 23.75], [3.98, 7.26, 23.75], [3.97, 5.74, 25.78], [5.99, 9.8, 25.81], [6.06, 8.42, 27.8], [3.94, 7.31, 27.76], [3.58, 6.11, 29.98], [6.14, 9.41, 29.96], [4.09, 11.27, 42.85], [5.08, 8.13, 42.85], [0.6, 9.7, 42.4], [3.01, 9.32, 41.66], [6.15, 10.08, 41.65], [7.24, 7.8, 41.04], [4.84, 8.18, 40.23], [4.33, 11.22, 40.23], [5.91, 5.9, 39.6], [3.04, 9.43, 38.95], [6.12, 9.98, 38.95], [7.23, 7.8, 38.33], [4.37, 11.28, 37.55], [4.78, 8.12, 37.56], [5.9, 5.9, 36.83], [6.16, 10.05, 36.16], [3.0, 9.34, 36.12], [7.24, 7.8, 35.51], [4.38, 11.33, 34.88], [4.78, 8.09, 34.82], [0.62, 9.72, 34.19], [3.07, 9.37, 33.39], [6.12, 10.03, 33.52], [7.24, 7.82, 32.64], [4.97, 8.25, 31.85], [4.36, 11.41, 32.21], [5.88, 5.84, 31.61], [6.74, 3.66, 42.85], [7.74, 0.51, 42.85], [3.25, 2.09, 42.4], [5.67, 1.71, 41.66], [0.84, 2.47, 41.65], [1.92, 0.18, 41.04], [7.49, 0.57, 40.23], [6.98, 3.61, 40.23], [0.59, 9.7, 39.6], [5.7, 1.82, 38.95], [0.8, 2.36, 38.95], [1.92, 0.19, 38.33], [7.03, 3.67, 37.55], [7.44, 0.51, 37.56], [0.6, 9.7, 36.82], [0.84, 2.45, 36.15], [5.65, 1.74, 36.17], [1.93, 0.19, 35.52], [7.04, 3.72, 34.87], [7.44, 0.46, 34.9], [3.24, 2.08, 34.22], [5.7, 1.76, 33.54], [0.8, 2.39, 33.49], [1.94, 0.23, 32.56], [7.46, 0.49, 32.18], [6.97, 3.54, 32.04], [0.52, 9.73, 31.42], [1.43, 7.47, 42.85], [2.43, 4.32, 42.85], [5.91, 5.89, 42.4], [0.36, 5.52, 41.66], [3.49, 6.27, 41.65], [4.58, 3.99, 41.04], [2.18, 4.38, 40.23], [1.67, 7.42, 40.23], [3.25, 2.09, 39.6], [0.38, 5.62, 38.95], [3.46, 6.17, 38.95], [4.58, 3.99, 38.33], [1.71, 7.48, 37.55], [2.13, 4.31, 37.56], [3.24, 2.09, 36.83], [3.49, 6.26, 36.12], [0.34, 5.55, 36.14], [4.57, 4.0, 35.53], [1.71, 7.53, 34.79], [2.1, 4.28, 34.86], [5.88, 5.91, 34.27], [0.33, 5.57, 33.42], [3.47, 6.25, 33.35], [4.63, 3.97, 32.82], [2.1, 4.19, 32.22], [1.68, 7.54, 31.93], [3.4, 2.22, 31.42]], "relaxed_positions_A": [[1.99, 2.5, 8.24], [7.96, 1.45, 7.55], [0.0, 0.02, 9.68], [1.99, 4.18, 9.86], [1.99, 2.84, 11.83], [0.0, 1.52, 11.77], [0.0, 0.0, 13.79], [1.99, 4.16, 13.79], [1.99, 2.85, 15.78], [0.0, 1.55, 15.78], [0.0, 0.0, 17.78], [1.99, 4.16, 17.78], [1.99, 2.85, 19.77], [0.0, 1.55, 19.77], [0.0, 0.0, 21.76], [1.99, 4.16, 21.76], [1.99, 2.85, 23.75], [0.0, 1.55, 23.75], [7.94, 11.46, 25.81], [2.04, 4.2, 25.67], [2.04, 2.87, 27.58], [7.96, 1.68, 27.77], [8.93, 0.92, 29.96], [2.15, 3.98, 29.75], [1.99, 8.21, 8.24], [7.96, 7.16, 7.55], [0.0, 5.73, 9.68], [1.99, 9.89, 9.86], [1.99, 8.55, 11.83], [0.0, 7.23, 11.77], [0.0, 5.71, 13.79], [1.99, 9.87, 13.79], [1.99, 8.56, 15.78], [0.0, 7.26, 15.78], [0.0, 5.71, 17.78], [1.99, 9.87, 17.78], [1.99, 8.56, 19.77], [0.0, 7.26, 19.77], [0.0, 5.71, 21.76], [1.99, 9.87, 21.76], [1.99, 8.56, 23.75], [0.0, 7.26, 23.75], [-0.01, 5.66, 25.72], [1.98, 9.94, 25.65], [1.93, 8.59, 27.55], [0.07, 7.14, 27.72], [0.26, 5.93, 30.0], [1.95, 9.94, 29.45], [5.97, 2.5, 8.24], [3.98, 1.45, 7.55], [3.99, 0.02, 9.68], [5.98, 4.18, 9.86], [5.98, 2.84, 11.83], [3.99, 1.52, 11.77], [3.98, 0.0, 13.79], [5.98, 4.16, 13.79], [5.98, 2.85, 15.78], [3.98, 1.55, 15.78], [3.98, 0.0, 17.78], [5.98, 4.16, 17.78], [5.98, 2.85, 19.77], [3.98, 1.55, 19.77], [3.98, 0.0, 21.76], [5.98, 4.16, 21.76], [5.98, 2.85, 23.75], [3.98, 1.55, 23.75], [4.04, 11.39, 25.72], [5.96, 4.14, 25.8], [5.92, 2.93, 27.9], [4.03, 1.49, 27.74], [4.21, 11.16, 29.6], [5.38, 3.64, 30.24], [5.97, 8.21, 8.24], [3.98, 7.16, 7.55], [3.99, 5.73, 9.68], [5.98, 9.89, 9.86], [5.98, 8.55, 11.83], [3.99, 7.23, 11.77], [3.98, 5.71, 13.79], [5.98, 9.87, 13.79], [5.98, 8.56, 15.78], [3.98, 7.26, 15.78], [3.98, 5.71, 17.78], [5.98, 9.87, 17.78], [5.98, 8.56, 19.77], [3.98, 7.26, 19.77], [3.98, 5.71, 21.76], [5.98, 9.87, 21.76], [5.98, 8.56, 23.75], [3.98, 7.26, 23.75], [4.03, 5.74, 25.77], [6.02, 9.81, 25.82], [6.04, 8.43, 27.82], [3.93, 7.31, 27.74], [3.55, 6.13, 29.95], [6.1, 9.32, 30.05], [4.06, 11.29, 42.92], [5.05, 8.14, 42.92], [0.56, 9.72, 42.47], [2.98, 9.34, 41.72], [6.12, 10.1, 41.72], [7.2, 7.81, 41.11], [4.8, 8.2, 40.3], [4.29, 11.24, 40.3], [5.87, 5.91, 39.67], [3.01, 9.45, 39.01], [6.08, 9.99, 39.01], [7.2, 7.82, 38.4], [4.34, 11.3, 37.62], [4.75, 8.14, 37.63], [5.87, 5.92, 36.88], [6.12, 10.07, 36.19], [2.98, 9.35, 36.16], [7.21, 7.82, 35.55], [4.34, 11.35, 34.91], [4.75, 8.09, 34.87], [0.59, 9.72, 34.23], [3.04, 9.38, 33.44], [6.1, 10.04, 33.54], [7.23, 7.81, 32.7], [4.96, 8.25, 31.9], [4.29, 11.43, 32.2], [5.87, 5.85, 31.56], [6.71, 3.68, 42.92], [7.71, 0.53, 42.92], [3.22, 2.11, 42.47], [5.64, 1.73, 41.72], [0.8, 2.48, 41.72], [1.89, 0.2, 41.11], [7.46, 0.59, 40.3], [6.95, 3.63, 40.3], [0.56, 9.72, 39.67], [5.66, 1.84, 39.01], [0.77, 2.38, 39.01], [1.89, 0.2, 38.4], [6.99, 3.69, 37.62], [7.41, 0.52, 37.63], [0.57, 9.72, 36.87], [0.81, 2.47, 36.18], [5.63, 1.75, 36.2], [1.89, 0.2, 35.57], [7.01, 3.74, 34.89], [7.4, 0.46, 34.9], [3.21, 2.1, 34.26], [5.64, 1.77, 33.55], [0.78, 2.41, 33.49], [1.86, 0.19, 32.65], [7.39, 0.48, 32.1], [6.88, 3.6, 32.1], [0.43, 9.71, 31.41], [1.4, 7.49, 42.92], [2.39, 4.34, 42.92], [5.88, 5.91, 42.47], [0.32, 5.54, 41.72], [3.46, 6.29, 41.72], [4.55, 4.01, 41.11], [2.15, 4.4, 40.3], [1.64, 7.43, 40.3], [3.22, 2.11, 39.67], [0.35, 5.64, 39.01], [3.43, 6.19, 39.01], [4.55, 4.01, 38.4], [1.68, 7.49, 37.62], [2.1, 4.33, 37.63], [3.21, 2.1, 36.89], [3.45, 6.28, 36.16], [0.32, 5.55, 36.17], [4.54, 4.01, 35.58], [1.69, 7.54, 34.84], [2.08, 4.29, 34.88], [5.85, 5.92, 34.28], [0.32, 5.57, 33.45], [3.45, 6.31, 33.37], [4.54, 4.01, 32.82], [2.07, 4.26, 32.14], [1.68, 7.56, 31.91], [3.29, 2.2, 31.47]], "largest_force_eV_per_A": 0.062}, "notes_on_the_results": {"warnings": ["The joined cell has rearranged, moving an atom of In in InGaP₂ by 1.3 Å, and another search could end elsewhere.", "The crystals have begun to react or mix, and the values include that. These atoms have lost at least half of their shortest bonds to their own crystal, and are bonded to the other: 1 P of InGaP₂ (from In to Si)."]}, "run_times": ["structure search with the learned potential PET-MAD and D3 (177 atoms): 318 s on 16 vCPUs (Intel Xeon).", "r²SCAN+rVV10 potentials and edges of a bulk crystal in our DFT code (4 atoms): 5 s on 16 vCPUs (AMD EPYC).", "HSE06 band edges of a bulk crystal in our DFT code (4 atoms): 8 s on 16 vCPUs (AMD EPYC).", "r²SCAN+rVV10 relaxation of a slab in our DFT code, 7 runs (81 to 177 atoms): 80 to 611 s each on 16 vCPUs (AMD EPYC, Intel Xeon).", "r²SCAN+rVV10 single point of a slab in our DFT code, 3 runs (177 atoms): 221 to 265 s each on 60 vCPUs (AMD EPYC, Intel Xeon).", "r²SCAN+rVV10 single point of a slab in our DFT code, 4 runs (81 to 96 atoms): 33 to 98 s each on 16 vCPUs (AMD EPYC)."]}